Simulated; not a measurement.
{"reaction": "ReCl5 + Zn(C2H5)2 → Re(C2H5)Cl4 + Zn(C2H5)Cl", "what": "Exchange of ligands in the gas: Cl on Re changes places with C2H5 on the Zn of Zn(C2H5)2.", "about": "One reaction of two uncharged molecules in the gas. The first is a precursor for atomic layer or chemical vapour deposition, a fragment of one or the product of its earlier exchanges, and the other a co-reactant, etchant, by-product or radical that it may meet. Such reactions run where doses overlap, and are only analogues of those on a surface. The reaction was listed by rule, so the same pair may react faster in another way, and its molecules may never have been made. Each is taken as a monomer, though some, such as BH3 and many of Al's, dimerise. Formulas show which atoms are joined, and no multiple bonds.", "method": {"program": "PySCF 2.15.1, in Gaussian basis sets with density fitting. Elements beyond Kr have scalar-relativistic core potentials, and lighter ones no relativity.", "search": "The learned potential OrbMol-v2 searched each molecule's shapes, conformers and spins. It sought the path from random guesses with the bonds half made, and by drawing the free molecules together, and followed each saddle down on both sides. Isomers of one complex are taken to interconvert freely.", "structures": "The lowest few forms of each molecule and the lowest path's saddles were relaxed in ωB97X-D3(BJ), in def2-TZVP with def2-SVP on C and H. So were that path's intermediates, and the reactants' complex and the deepest one where the potential binds them by over 34 kJ/mol, in one whole spin. That functional also gave the harmonic vibrations (by finite differences), the dipoles, the Mayer bond orders and the Hirshfeld charges, whose free atoms are spherical, spin-restricted Hartree–Fock ones. A structure that is marked as repeated is ωB97X-V's instead, as are its vibrations.", "energies": "Single points on those structures in def2-TZVPD, with no counterpoise correction. ωB97M-V is the main method, and each molecule has the spin that is lowest in it. Open shells are unrestricted, and so is a singlet saddle, pair's complex or molecule with a partly filled d shell, where ωB97X-D3(BJ) finds that lower. Those states were tested for stability only in that functional, from which the others start. The d⁰ molecules of Cr, Ru and Os were tested too, unless a doubt says otherwise, but are taken as open shells only where all four functionals prefer that by 8 kJ/mol or more, since exact exchange favours it. Other singlet molecules are restricted and untested. r²SCAN has no exact exchange, and usually puts barriers too low. Spin–orbit coupling is left out, but for the levels of free O, OH and halogen atoms, which are from separate first-order PBE0 runs in our DFT code.", "CCSD(T)": "On restricted Hartree–Fock orbitals with a frozen core, in def2-TZVPP, plus MP2's change on going to def2-QZVPP. It isn't extrapolated to a complete basis. Transition metals' outer s and p shells, and the d shells of Ga to Br and In to I, are correlated in these valence bases with no counterpoise correction, which overbinds their saddles and complexes (by up to 26 kJ/mol, or 39%, in a few tests in MP2).", "thermal_terms": "Ideal gases at 1 bar, of rigid rotors with unscaled harmonic vibrations, each in one conformer. The entropy of modes under about 100 cm⁻¹ is damped by Grimme's formula. All the methods share these terms.", "rates": "Transition-state theory from the free reactants over each saddle, with Eckart's tunnelling. That is in series with their meeting, as hard spheres 5 Å across, and with the products' parting, by detailed balance with such a meeting (or for a single product, with its falling apart at kT/h). They're forward rates, in the limit of high pressure, with any complex in a steady state. An error of 10 kJ/mol changes one eightfold at 300 °C. The shared entropies' error can be tenfold too, and isn't in the spread."}, "known_errors": ["Against measurements on small molecules, ωB97M-V missed three of our five marks. Its reaction enthalpies are off by 7 kJ/mol on average (8%) in 27 cases with no transition metal, which passed, and by 20 (24%) in 14 with one, which missed. Its 16 rates of abstraction are off threefold on average, which passed. Its 12 other rates are off twentyfold, and their changes between like cases by 106%, which missed. The worst are its only two of transition metals: Ti(NMe2)4 with NH3 is ten million times too slow, for no known reason, and Fe(CO)4 with H2, which changes spin, 20,000 times too fast. Its 20 activation energies are off by 7 kJ/mol (42%), which missed. In that order CCSD(T), which lacks that Ti case, is off by 6%, 16%, elevenfold, eightfold and 21%. Four more cases have no calculated rate. Nearly all the rates are of silanes and germanes, and none is of Mo, W, Ru, Rh or Ir, nor of an exchange between centres, a silylation, an addition to an oxo or a transfer of O.", "In 47 random cases with a rate, most of them small, a separate search from other random starts gave one over ten times higher in 1 (2%), by 300,000 times, and over ten times lower in 2.", "DFT refines only the potential's lowest saddle for a stage, unless that fails. "], "molecules": {"ReCl5": {"spin": "triplet", "other_spins_over_it_kJ_mol": {"singlet, as one determinant that mixes spins (⟨S²⟩ is 1.00 in ωB97M-V), so the pure spin's gap can be twice this": {"ωB97M-V": 32.3, "PW6B95-D3(BJ)": 27.5, "PBE0-D3(BJ)": 29.9, "r²SCAN-D4": 32.7}}, "reacting_bonds": ["Re–Cl 2.29 Å, order 1.04"], "charges_e": ["Re +0.46"], "dipole_D": 0.01, "symmetry_number": 6}, "Zn(C2H5)2": {"spin": "singlet", "reacting_bonds": ["Zn–C 1.96 Å, order 0.97"], "charges_e": ["Zn +0.48"], "dipole_D": 0.13, "symmetry_number": 2}, "Re(C2H5)Cl4": {"repeated": "So it was repeated in ωB97X-V, which gave any structure and vibrations here. ", "spin": "triplet", "other_spins_over_it_kJ_mol": {"singlet, as one determinant that mixes spins (⟨S²⟩ is 1.00 in ωB97M-V), so the pure spin's gap can be twice this": {"ωB97M-V": 33.3, "PW6B95-D3(BJ)": 28.2, "PBE0-D3(BJ)": 30.9, "r²SCAN-D4": 34.6}}, "reacting_bonds": ["Re–C 2.06 Å, order 0.99"], "charges_e": ["Re +0.45"], "dipole_D": 3.4, "symmetry_number": 1}, "Zn(C2H5)Cl": {"spin": "singlet", "reacting_bonds": ["Zn–Cl 2.11 Å, order 1.02"], "charges_e": ["Zn +0.50"], "dipole_D": 2.61, "symmetry_number": 1}}, "reaction_enthalpy_at_298_K_kJ_mol": {"ωB97M-V": -124.3, "PW6B95-D3(BJ)": -117.8, "PBE0-D3(BJ)": -117.3, "r²SCAN-D4": -109.8, "CCSD(T)": -122.0, "range": "14.5 kJ/mol, 12% of their mean size", "signs": "agree"}, "of_which_zero_point_kJ_mol": 2.2, "reaction_entropy_at_298_K_J_mol_K": -1.0, "ωB97M-V_reaction_free_energy_at_1_bar_kJ_mol": {"100 °C": -124.3, "200 °C": -124.8, "300 °C": -125.4, "400 °C": -126.0}, "paths": [{"whole_spin": "triplet", "tries": 176, "path": "The lowest found. A lower one may exist.", "stages": [{"repeated": "So it was repeated in ωB97X-V, which gave any structure and vibrations here.", "saddle_between": "the reactants' complex and the products' complex, by descents in DFT", "imaginary_mode_cm-1": "59i", "enthalpy_over_the_free_reactants_at_298_K_kJ_mol": {"ωB97M-V": -19.2, "PW6B95-D3(BJ)": -24.3, "PBE0-D3(BJ)": -20.5, "r²SCAN-D4": -23.7, "range": "5.1 kJ/mol, 23% of their mean size", "signs": "agree"}, "of_which_zero_point_kJ_mol": -0.5, "entropy_at_298_K_J_mol_K": -179.9, "parting": ["Re–Cl 2.33 Å, order 0.95", "Zn–C 1.98 Å, order 0.89"], "forming": ["Re–C 3.33 Å, order 0.11", "Zn–Cl 3.02 Å, order 0.08"], "charge_on_the_first_reactants_atoms_e": 0.07, "spin_on_them": 1.99, "structure_Å": "Re 0.00 0.00 0.00; Cl -0.37 1.75 1.49; Cl -0.99 -1.38 1.44; Cl 1.94 0.96 -0.57; Cl 0.54 -1.79 -1.32; Cl -1.53 0.72 -1.38; Zn 2.43 1.32 2.54; C 2.26 -0.65 2.36; H 3.25 -1.06 2.08; H 1.66 -0.94 1.46; C 1.70 -1.39 3.58; H 2.35 -1.24 4.45; H 0.70 -1.02 3.86; H 1.62 -2.48 3.41; C 2.80 3.21 2.83; H 3.80 3.31 3.31; H 2.08 3.59 3.58; C 2.74 4.09 1.57; H 3.49 3.78 0.82; H 2.93 5.15 1.79; H 1.75 4.03 1.08"}], "lowest_complexes_found": [{"what": "the products' complex", "enthalpy_over_the_free_reactants_at_298_K_kJ_mol": {"ωB97M-V": -204.4, "PW6B95-D3(BJ)": -196.0, "PBE0-D3(BJ)": -189.2, "r²SCAN-D4": -179.1, "range": "25.3 kJ/mol, 13% of their mean size", "signs": "agree"}, "entropy_at_298_K_J_mol_K": -189.4, "parting": ["Re–Cl 2.47 Å, order 0.62", "Zn–C 4.19 Å, order 0.00"], "forming": ["Re–C 2.11 Å, order 0.92", "Zn–Cl 2.38 Å, order 0.47"], "other_bonds_between_the_two": ["Re–C 2.40 Å, order 0.28", "Re–H 1.93 Å, order 0.26", "Cl–Zn 2.43 Å, order 0.43", "Cl–Zn 2.51 Å, order 0.33"], "charge_on_the_first_reactants_atoms_e": -0.37, "spin_on_them": 1.99}, {"what": "the reactants' complex", "enthalpy_over_the_free_reactants_at_298_K_kJ_mol": {"ωB97M-V": -23.8, "PW6B95-D3(BJ)": -28.0, "PBE0-D3(BJ)": -24.2, "r²SCAN-D4": -25.0, "range": "4.2 kJ/mol, 17% of their mean size", "signs": "agree"}, "entropy_at_298_K_J_mol_K": -168.9, "parting": ["Re–Cl 2.31 Å, order 0.96", "Zn–C 1.97 Å, order 0.96"], "forming": ["Re–C 4.10 Å, order 0.00", "Zn–Cl 2.92 Å, order 0.09"], "charge_on_the_first_reactants_atoms_e": 0.17, "spin_on_them": 1.98}]}], "rates": {"°C": [100, 200, 300, 400], "log10_rate_constant_cm3_per_molecule_and_s": {"ωB97M-V": [-13.3, -13.7, -14.0, -14.2], "PW6B95-D3(BJ)": [-12.5, -13.2, -13.6, -13.8], "PBE0-D3(BJ)": [-13.1, -13.6, -13.9, -14.1], "r²SCAN-D4": [-12.6, -13.2, -13.6, -13.9], "range": [0.8, 0.5, 0.4, 0.4]}, "ωB97M-V_log10_chance_per_collision": [-3.6, -4.2, -4.5, -4.7], "ωB97M-V_limited_at_300_°C_by": "a saddle", "ωB97M-V_tunnelling_factor_at_the_highest_saddle": [1.0, 1.0, 1.0, 1.0]}, "doubts": ["An open 5d shell has strong spin–orbit coupling, which is left out, and can move these energies by tens of kJ/mol.", "Some of these results are doubtful; see the notes after them."], "notes_on_the_results": {"doubts": ["Its highest saddle lies below the free reactants in electronic energy, where transition-state theory overstates the rate. No barrier was sought on the way into the complex before it."]}, "run_times": ["search over shapes, conformers and spins, with the learned potential OrbMol-v2, 4 runs (6 to 15 atoms): 19 to 54 s each on 4 vCPUs (AMD EPYC, Intel Xeon).", "ωB97X-D3(BJ) relaxations and vibrations, and single points in four functionals, in PySCF (6 atoms): 3,505 s on 16 vCPUs (AMD EPYC).", "ωB97X-D3(BJ) relaxations and vibrations, and single points in four functionals, in PySCF, 2 runs (12 to 15 atoms): 303 to 4,545 s each on 8 vCPUs (AMD EPYC).", "ωB97X-D3(BJ) relaxations and vibrations, and single points in four functionals, in PySCF (9 atoms): 205 s on 4 vCPUs (AMD EPYC).", "search for a reaction's path, with the learned potential OrbMol-v2, 2 runs (21 atoms): 537 to 813 s each on 16 vCPUs (AMD EPYC, Intel Xeon).", "ωB97X-D3(BJ) saddle search and vibrations, and single points in four functionals, in PySCF (21 atoms): 21,055 s on 16 vCPUs (AMD EPYC).", "ωB97X-V saddle search and vibrations, and single points in four functionals, in PySCF (21 atoms): 26,531 s on 32 vCPUs (AMD EPYC).", "ωB97X-D3(BJ) relaxation of a complex, its vibrations, and single points in four functionals, in PySCF, 2 runs (21 atoms): 6,756 to 7,477 s each on 16 vCPUs (AMD EPYC, Intel Xeon).", "CCSD(T) in a triple-zeta basis, and MP2 in that and a quadruple-zeta one, in PySCF, 2 runs (6 to 15 atoms): 1,568 to 4,475 s each on 16 vCPUs (AMD EPYC).", "ωB97X-V relaxations and vibrations, and single points in four functionals, in PySCF (12 atoms): 883 s on 32 vCPUs (Intel Xeon).", "CCSD(T) in a triple-zeta basis, and MP2 in that and a quadruple-zeta one, in PySCF (12 atoms): 10,809 s on 32 vCPUs (AMD EPYC).", "CCSD(T) in a triple-zeta basis, and MP2 in that and a quadruple-zeta one, in PySCF (9 atoms): 350 s on 8 vCPUs (AMD EPYC)."]}